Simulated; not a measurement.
{"formula": "Ti2Zn5Al", "space_group": "Pbam", "property": "Bader charges", "method": {"name": "r²SCAN, with Bader's analysis of the density", "program": "our DFT code", "known_error": "In our tests on over 100 crystals, our DFT code's and VASP's mean charges of an element differed by 0.01 e in the median, and by about 0.3 e at most, in perchlorates, where our DFT code's match a calculation with all the electrons."}, "notes": ["Sites are numbered by element in the order of the structure's list, and are given only where an element's atoms differ by 0.05 e or more.", "A Bader charge is not an oxidation state: in a salt it's usually smaller, and in an alloy it also counts how the atoms share the space.", "Our own script averages the atoms' charges, and gives any maximum of the density on a bond between two like atoms of a non-metal or metalloid to those atoms.", "Electrons between the atoms, as in an electride, count as an atom's unless the density has a maximum there."], "structure": {"cell": {"a": 5.505, "b": 11.011, "c": 3.869}, "sites": [["Ti", "4g", 0.2428, 0.3766, 0], ["Zn", "2b", 0, 0, 0.5], ["Zn", "4g", 0.243, 0.1264, 0], ["Zn", "4h", 0.0047, 0.7513, 0.5], ["Al", "2d", 0, 0.5, 0.5]], "relaxed_in": "r²SCAN", "starting_structure": "a guess, made by putting other elements into another crystal's structure, and relaxing or resizing it with learned potentials"}, "values": {"mean_charges_e": {"Ti": 1.18, "Zn": -0.5, "Al": 0.14}, "charges_of_unlike_sites_e": {"Zn1": -0.54, "Zn2": -0.52, "Zn3": -0.46}, "mean_basin_volumes_Å3": {"Ti": 11.2, "Zn": 16.1, "Al": 14.5}}, "ground_state": {"method": "r²SCAN", "program": "our DFT code", "energy_above_hull_meV_per_atom": 0, "magnetic_order": "none"}, "run_times": {"this_property": ["Our DFT code, r²SCAN single point with Bader charges (16 atoms, 420 k-points): 18 s on 16 vCPUs (AMD EPYC)."]}}